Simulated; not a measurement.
{"material": "Fm-3m MgO(100) on Cmc2₁ BaZnF₄(010)", "family": "junctions of semiconductors and insulators", "design": {"substrate": "BaZnF4", "film": "MgO", "fit": 1}, "method": "One abrupt interface between two stoichiometric slabs in vacuum, at 0 K, with the film strained to the substrate. Indices are on the axes of each space group's standard setting. Each crystal was relaxed beforehand in r²SCAN+rVV10 in VASP. The learned potential PET-MAD ranked its faces and endings, and with D3 chose the arrangement, and but for magnetic metals and some other magnets set the film's thinning and inner displacements and each slab's far face, which DFT holds as they are. r²SCAN+rVV10 in our DFT code (PAW, 480 eV, dipole correction) relaxed up to 6 Å on each side of the interface, and the same atoms of each slab alone, for up to three pairs of endings. The values are those of the pair with the highest work of separation less the cost of its two cuts, which is the potential's less what the bare slabs gain in DFT. Band edges are those of the unstrained bulk crystals in HSE06, plus any spin–orbit shift from r²SCAN in VASP, lined up by the atoms' potentials in each slab's middle, and followed to the interface along any field there.", "check_against_measurements": {"summary": "The valence offsets were compared with published measurements on 103 pairs, whatever face was measured, and the conduction offsets on 40, many of them derived from measured gaps. They were 0.91 and 0.93 eV off (root mean square). Half of the valence offsets were within 0.38 eV, but 19 missed by over 1 eV, and the worst by 3.9 eV. Sorted afterwards, those with a face that is said to be made neutral by a partly filled plane, or with a warning of a field, did no better than predicting no change, and those with a gap of over 6 eV were about 1.2 eV off. The work and the dipole are unchecked. About a fifth of the library was added after this comparison: most of its magnets, ordered alloys and semimetals, every crystal of over 24 atoms, and those with Pr, Nd or a noble gas.", "properties": {"valence offset": {"bar": "missed, with a mean error in a change of 0.92 eV, against a bar of 0.35 and 1.76 for predicting no change", "least_change_taken_as_resolved": "0.95 eV"}, "conduction offset": {"bar": "missed, with a mean error in a change of 0.70 eV, against a bar of 0.35 and 1.42 for predicting no change", "least_change_taken_as_resolved": "0.95 eV"}}}, "known_limit": "Our DFT code often warns that a k-mesh, which is shifted off Γ, lacks the crystal's symmetry. For 107 bulk crystals with that warning, the HSE06 gaps were within 0.1 eV of VASP's. Its effect on the slabs is untested.", "warnings": ["Nothing tests how far the two crystals would react in time, or whether this interface could be grown. Other faces, endings or oxygen contents can give very different values."], "substrate": {"formula": "BaZnF4", "space_group": "Cmc2_1", "lattice_lengths_A": [4.213, 14.326, 5.765], "face": "(010)", "cells_in_the_ending": 1, "outer_planes_before_relaxing": "F, F at 0.4 Å, Ba at 0.8 Å, ZnF at 1.7 Å", "on_the_relaxed_bare_face": "each element's outermost atom lies at a depth of 0.0 Å for F, 0.9 Å for Ba and 1.4 Å for Zn", "hse06_gap_eV": 7.17, "r2scan_rvv10_gap_without_spin_orbit_coupling_eV": 5.39, "spin_orbit_coupling_included": true, "bare_ionisation_energy_eV": 9.11, "bare_electron_affinity_eV": 1.94}, "film": {"formula": "MgO", "space_group": "Fm-3m", "lattice_lengths_A": [4.185, 4.185, 4.185], "face": "(100)", "cells_in_the_ending": 1, "outer_planes_before_relaxing": "MgO, MgO at 2.1 Å", "on_the_relaxed_bare_face": "each element's outermost atom lies at a depth of 0.0 Å for O and 0.0 Å for Mg", "note": "The lattice lengths are the unstrained crystal's, and the bare levels the strained film's.", "hse06_gap_eV": 6.69, "r2scan_rvv10_gap_without_spin_orbit_coupling_eV": 5.78, "spin_orbit_coupling_included": false, "bare_ionisation_energy_eV": 6.37, "bare_electron_affinity_eV": -0.32}, "fit": "8 cells of MgO(100) on 3 of BaZnF₄(010), with [001] along [100], in 72.9 Å² and 252 atoms; the film is strained by +3.3% and +0.7% in the plane and −0.8% along its normal", "values": {"valence_offset_eV": 3.18, "conduction_offset_eV": 2.71, "work_of_separation_J_per_m2": 0.4, "shortest_distance_across_A": 2.13, "interface_dipole_eV": 0.44, "alignment": "staggered (type II), with the lower conduction edge in BaZnF₄ and the higher valence edge in MgO"}, "standard_errors": {}, "definitions": {"valence_offset_eV": "The film's valence edge less the substrate's.", "conduction_offset_eV": "The film's conduction edge less the substrate's.", "work_of_separation_J_per_m2": "The energy to part the interface into two relaxed slabs, with the film still strained.", "shortest_distance_across_A": "The shortest distance between an atom of the substrate and one of the film.", "interface_dipole_eV": "How far joining raises the film's levels against the substrate's, from where a common vacuum level puts them."}, "search": ["the learned potential PET-MAD, with D3's dispersion, relaxed 32 placings, and has a work of separation of 0.73 J/m² for this one", "BaZnF₄ ends, before relaxing and in one cell of its face, in F, F at 0.4 Å, Ba at 0.8 Å, ZnF at 1.7 Å", "MgO ends, before relaxing and in one cell of its face, in MgO, MgO at 2.1 Å"], "other_endings": [], "bonding": "shortest distance across 2.13 Å (Mg–F, the film's atom first); contacts within 1.17 times their covalent radii and 0.7 Å of both atoms' shortest: Mg–F 4.1 per nm² at 2.13–2.20 Å, O–Ba 2.7 per nm² at 3.01–3.16 Å, Mg–Ba 2.7 per nm² at 3.27–3.54 Å", "structure": {"cell_A": [[4.213, 0.0, 0.0], [0.0, 17.294, 0.0], [0.0, 0.0, 51.84]], "symbols": "F F Ba Zn F F F F Zn Ba F F F F Ba Zn F F F F Zn Ba F F F F Ba Zn F F F F Zn Ba F F F F Ba Zn F F F F Zn Ba F F F F Ba Zn F F F F Zn Ba F F F F Ba Zn F F F F Zn Ba F F F F Ba Zn F F F F Zn Ba F F F F Ba Zn F F F F Zn Ba F F F F Ba Zn F F F F Zn Ba F F Mg O Mg O Mg O Mg O Mg O Mg O Mg O Mg O Mg O Mg O Mg O Mg O Mg O Mg O Mg O Mg O Mg O Mg O Mg O Mg O Mg O Mg O Mg O Mg O Mg O Mg O Mg O Mg O Mg O Mg O Mg O Mg O Mg O Mg O Mg O Mg O Mg O Mg O Mg O Mg O Mg O Mg O Mg O Mg O Mg O Mg O Mg O Mg O Mg O Mg O Mg O Mg O Mg O Mg O Mg O Mg O Mg O Mg O Mg O Mg O Mg O Mg O Mg O Mg O Mg O Mg O Mg O Mg O Mg O Mg O Mg O Mg O", "substrate_atoms": 108, "positions_from_the_learned_potential_A": [[2.1, 4.34, 6.55], [2.11, 1.53, 6.98], [4.21, 2.94, 7.49], [2.11, 5.64, 7.99], [0.0, 5.59, 8.24], [2.11, 3.82, 9.07], [2.11, 0.86, 9.74], [0.0, 2.65, 10.48], [2.11, 2.68, 10.67], [4.21, 5.75, 11.45], [2.11, 4.24, 11.84], [2.11, 1.48, 12.25], [0.0, 4.36, 13.67], [4.21, 1.35, 14.08], [2.11, 2.87, 14.47], [4.21, 5.56, 15.26], [2.11, 5.52, 15.43], [4.21, 3.7, 16.14], [0.0, 0.81, 16.94], [2.11, 2.64, 17.65], [0.0, 2.67, 17.82], [2.11, 5.75, 18.62], [4.21, 4.24, 19.0], [4.21, 1.48, 19.41], [2.11, 4.36, 20.84], [2.11, 1.35, 21.24], [0.01, 2.88, 21.55], [2.14, 5.57, 22.39], [0.04, 5.58, 22.62], [2.16, 3.77, 23.33], [2.12, 0.79, 24.09], [0.08, 2.57, 24.75], [2.17, 2.63, 24.97], [0.08, 5.62, 25.45], [2.14, 4.28, 25.96], [2.35, 1.47, 26.55], [2.1, 10.1, 6.55], [2.11, 7.29, 6.98], [4.21, 8.71, 7.49], [2.11, 11.41, 7.99], [0.0, 11.36, 8.24], [2.11, 9.59, 9.07], [2.11, 6.63, 9.74], [0.0, 8.41, 10.48], [2.11, 8.44, 10.67], [4.21, 11.52, 11.45], [2.11, 10.0, 11.84], [2.11, 7.24, 12.25], [0.0, 10.12, 13.67], [4.21, 7.12, 14.08], [2.11, 8.64, 14.47], [4.21, 11.32, 15.26], [2.11, 11.28, 15.43], [4.21, 9.46, 16.14], [0.0, 6.58, 16.94], [2.11, 8.4, 17.65], [0.0, 8.44, 17.82], [2.11, 11.52, 18.62], [4.21, 10.0, 19.0], [4.21, 7.24, 19.41], [2.11, 10.12, 20.84], [2.11, 7.12, 21.24], [0.0, 8.63, 21.53], [2.13, 11.33, 22.38], [0.02, 11.25, 22.58], [2.16, 9.65, 23.63], [2.17, 6.8, 23.99], [0.12, 8.42, 25.22], [2.22, 8.4, 25.29], [0.04, 11.2, 25.33], [2.22, 10.08, 26.36], [2.29, 6.89, 26.56], [2.1, 15.87, 6.55], [2.11, 13.06, 6.98], [4.21, 14.47, 7.49], [2.11, 17.17, 7.99], [0.0, 17.12, 8.24], [2.11, 15.35, 9.07], [2.11, 12.39, 9.74], [0.0, 14.18, 10.48], [2.11, 14.21, 10.67], [4.21, 17.28, 11.45], [2.11, 15.77, 11.84], [2.11, 13.0, 12.25], [0.0, 15.89, 13.67], [4.21, 12.88, 14.08], [2.11, 14.4, 14.47], [4.21, 17.09, 15.26], [2.11, 17.05, 15.43], [4.21, 15.22, 16.14], [0.0, 12.34, 16.94], [2.11, 14.17, 17.65], [0.0, 14.2, 17.82], [2.11, 17.28, 18.62], [4.21, 15.77, 19.0], [4.21, 13.0, 19.41], [2.11, 15.89, 20.84], [2.11, 12.88, 21.24], [4.2, 14.44, 21.58], [2.09, 17.09, 22.38], [4.19, 17.08, 22.62], [1.97, 15.35, 23.44], [2.12, 12.4, 24.09], [4.05, 14.28, 24.66], [1.92, 14.16, 25.07], [0.02, 17.11, 25.51], [2.21, 15.63, 26.32], [1.1, 13.05, 26.55], [2.57, 10.68, 45.27], [0.47, 10.68, 45.29], [0.47, 10.68, 43.2], [2.57, 10.68, 43.18], [2.57, 10.68, 41.13], [0.47, 10.68, 41.11], [0.47, 10.68, 39.05], [0.47, 8.52, 39.05], [2.57, 10.68, 36.97], [0.47, 10.68, 36.97], [0.47, 10.68, 34.9], [0.47, 12.85, 34.9], [2.57, 10.7, 32.79], [0.46, 10.69, 32.83], [0.45, 10.72, 30.69], [2.56, 10.69, 30.75], [2.54, 10.66, 28.61], [0.43, 10.66, 28.59], [2.57, 15.01, 45.27], [0.47, 15.01, 45.29], [0.47, 15.01, 43.2], [2.57, 15.01, 43.18], [2.57, 15.01, 41.13], [0.47, 15.01, 41.11], [0.47, 15.01, 39.05], [0.47, 12.85, 39.05], [2.57, 15.01, 36.97], [0.47, 15.01, 36.97], [0.47, 15.01, 34.9], [0.47, 17.17, 34.9], [2.58, 14.99, 32.81], [0.47, 15.0, 32.85], [0.47, 14.99, 30.73], [2.58, 15.01, 30.78], [2.57, 15.06, 28.59], [0.46, 15.09, 28.68], [0.47, 12.84, 45.27], [2.57, 12.84, 45.29], [2.57, 12.85, 43.2], [0.46, 12.84, 43.18], [0.47, 12.85, 41.13], [2.57, 12.85, 41.11], [2.57, 12.85, 39.05], [2.57, 10.68, 39.05], [0.47, 12.85, 36.97], [2.57, 12.85, 36.97], [2.57, 12.85, 34.9], [2.57, 15.01, 34.9], [0.47, 12.84, 32.8], [2.58, 12.84, 32.84], [2.59, 12.86, 30.69], [0.49, 12.85, 30.74], [0.52, 12.92, 28.56], [2.65, 12.86, 28.67], [2.57, 2.04, 45.27], [0.47, 2.03, 45.29], [0.47, 2.04, 43.2], [2.57, 2.04, 43.18], [2.57, 2.04, 41.13], [0.47, 2.04, 41.11], [0.47, 2.04, 39.05], [0.47, 17.17, 39.05], [2.57, 2.04, 36.97], [0.47, 2.04, 36.97], [0.47, 2.04, 34.9], [0.47, 4.2, 34.9], [2.57, 2.04, 32.82], [0.46, 2.04, 32.86], [0.46, 2.03, 30.76], [2.57, 2.03, 30.79], [2.56, 1.99, 28.56], [0.45, 2.01, 28.7], [0.47, 17.17, 45.27], [2.57, 17.17, 45.29], [2.57, 17.17, 43.2], [0.46, 17.17, 43.18], [0.47, 17.17, 41.13], [2.57, 17.17, 41.11], [2.57, 17.17, 39.05], [2.57, 15.01, 39.05], [0.47, 17.17, 36.97], [2.57, 17.17, 36.97], [2.57, 17.17, 34.9], [2.57, 2.04, 34.9], [0.47, 17.16, 32.84], [2.58, 17.17, 32.87], [2.59, 17.17, 30.78], [0.48, 17.17, 30.84], [0.49, 17.18, 28.85], [2.6, 17.16, 28.76], [2.57, 6.36, 45.27], [0.47, 6.36, 45.29], [0.47, 6.36, 43.2], [2.57, 6.36, 43.18], [2.57, 6.36, 41.13], [0.47, 6.36, 41.11], [0.47, 6.36, 39.05], [0.47, 4.2, 39.05], [2.57, 6.36, 36.97], [0.47, 6.36, 36.97], [0.47, 6.36, 34.9], [0.47, 8.52, 34.9], [2.56, 6.36, 32.8], [0.46, 6.36, 32.84], [0.44, 6.35, 30.72], [2.55, 6.35, 30.76], [2.52, 6.38, 28.6], [0.42, 6.31, 28.62], [0.47, 4.2, 45.27], [2.57, 4.2, 45.29], [2.57, 4.2, 43.2], [0.46, 4.2, 43.18], [0.47, 4.2, 41.13], [2.57, 4.2, 41.11], [2.57, 4.2, 39.05], [2.57, 2.04, 39.05], [0.47, 4.2, 36.97], [2.57, 4.2, 36.97], [2.57, 4.2, 34.9], [2.57, 6.36, 34.9], [0.46, 4.2, 32.82], [2.57, 4.2, 32.85], [2.57, 4.18, 30.74], [0.46, 4.2, 30.79], [0.47, 4.13, 28.76], [2.57, 4.18, 28.71], [0.47, 8.52, 45.27], [2.57, 8.52, 45.29], [2.57, 8.52, 43.2], [0.46, 8.52, 43.18], [0.47, 8.52, 41.13], [2.57, 8.52, 41.11], [2.57, 8.52, 39.05], [2.57, 6.36, 39.05], [0.47, 8.52, 36.97], [2.57, 8.52, 36.97], [2.57, 8.52, 34.9], [2.57, 10.68, 34.9], [0.46, 8.53, 32.81], [2.57, 8.52, 32.84], [2.56, 8.53, 30.75], [0.45, 8.52, 30.77], [0.44, 8.52, 28.71], [2.55, 8.52, 28.74]], "relaxed_positions_A": [[2.1, 4.34, 6.55], [2.11, 1.53, 6.98], [4.21, 2.94, 7.49], [2.11, 5.64, 7.99], [0.0, 5.59, 8.24], [2.11, 3.82, 9.07], [2.11, 0.86, 9.74], [0.0, 2.65, 10.48], [2.11, 2.68, 10.67], [4.21, 5.75, 11.45], [2.11, 4.24, 11.84], [2.11, 1.48, 12.25], [0.0, 4.36, 13.67], [4.21, 1.35, 14.08], [2.11, 2.87, 14.47], [4.21, 5.56, 15.26], [2.11, 5.52, 15.43], [4.21, 3.7, 16.14], [0.0, 0.81, 16.94], [2.11, 2.64, 17.65], [0.0, 2.67, 17.82], [2.11, 5.75, 18.62], [4.21, 4.24, 19.0], [4.21, 1.48, 19.41], [2.11, 4.36, 20.84], [2.11, 1.35, 21.24], [0.01, 2.86, 21.63], [2.14, 5.55, 22.42], [0.03, 5.55, 22.61], [2.15, 3.69, 23.24], [2.13, 0.78, 24.1], [0.08, 2.56, 24.67], [2.18, 2.65, 24.93], [0.12, 5.72, 25.62], [2.2, 4.34, 25.82], [2.33, 1.56, 26.54], [2.1, 10.1, 6.55], [2.11, 7.29, 6.98], [4.21, 8.71, 7.49], [2.11, 11.41, 7.99], [0.0, 11.36, 8.24], [2.11, 9.59, 9.07], [2.11, 6.63, 9.74], [0.0, 8.41, 10.48], [2.11, 8.44, 10.67], [4.21, 11.52, 11.45], [2.11, 10.0, 11.84], [2.11, 7.24, 12.25], [0.0, 10.12, 13.67], [4.21, 7.12, 14.08], [2.11, 8.64, 14.47], [4.21, 11.32, 15.26], [2.11, 11.28, 15.43], [4.21, 9.46, 16.14], [0.0, 6.58, 16.94], [2.11, 8.4, 17.65], [0.0, 8.44, 17.82], [2.11, 11.52, 18.62], [4.21, 10.0, 19.0], [4.21, 7.24, 19.41], [2.11, 10.12, 20.84], [2.11, 7.12, 21.24], [0.01, 8.6, 21.66], [2.12, 11.33, 22.4], [0.01, 11.25, 22.57], [2.16, 9.57, 23.48], [2.17, 6.78, 23.98], [0.09, 8.45, 25.03], [2.2, 8.43, 25.19], [0.0, 11.29, 25.46], [2.16, 10.07, 26.25], [2.28, 7.0, 26.53], [2.1, 15.87, 6.55], [2.11, 13.06, 6.98], [4.21, 14.47, 7.49], [2.11, 17.17, 7.99], [0.0, 17.12, 8.24], [2.11, 15.35, 9.07], [2.11, 12.39, 9.74], [0.0, 14.18, 10.48], [2.11, 14.21, 10.67], [4.21, 17.28, 11.45], [2.11, 15.77, 11.84], [2.11, 13.0, 12.25], [0.0, 15.89, 13.67], [4.21, 12.88, 14.08], [2.11, 14.4, 14.47], [4.21, 17.09, 15.26], [2.11, 17.05, 15.43], [4.21, 15.22, 16.14], [0.0, 12.34, 16.94], [2.11, 14.17, 17.65], [0.0, 14.2, 17.82], [2.11, 17.28, 18.62], [4.21, 15.77, 19.0], [4.21, 13.0, 19.41], [2.11, 15.89, 20.84], [2.11, 12.88, 21.24], [4.19, 14.42, 21.67], [2.09, 17.08, 22.4], [4.19, 17.08, 22.58], [1.98, 15.28, 23.34], [2.09, 12.36, 24.09], [4.04, 14.2, 24.58], [1.93, 14.18, 25.03], [0.03, 17.23, 25.66], [2.18, 15.76, 26.14], [1.21, 13.13, 26.53], [2.57, 10.71, 45.3], [0.46, 10.71, 45.32], [0.46, 10.71, 43.23], [2.57, 10.71, 43.22], [2.57, 10.71, 41.16], [0.46, 10.71, 41.14], [0.46, 10.71, 39.08], [0.46, 8.55, 39.08], [2.57, 10.71, 37.01], [0.46, 10.71, 37.01], [0.46, 10.71, 34.93], [0.46, 12.87, 34.93], [2.57, 10.72, 32.84], [0.46, 10.72, 32.84], [0.46, 10.75, 30.74], [2.56, 10.72, 30.75], [2.54, 10.71, 28.67], [0.43, 10.72, 28.54], [2.57, 15.03, 45.3], [0.46, 15.03, 45.32], [0.46, 15.04, 43.23], [2.57, 15.03, 43.22], [2.57, 15.04, 41.16], [0.46, 15.04, 41.14], [0.46, 15.04, 39.08], [0.46, 12.87, 39.08], [2.57, 15.04, 37.01], [0.46, 15.04, 37.01], [0.46, 15.04, 34.93], [0.46, 17.2, 34.93], [2.58, 15.03, 32.86], [0.47, 15.03, 32.86], [0.47, 15.02, 30.78], [2.58, 15.04, 30.78], [2.58, 15.07, 28.68], [0.48, 15.12, 28.68], [0.46, 12.87, 45.3], [2.57, 12.87, 45.32], [2.57, 12.87, 43.23], [0.46, 12.87, 43.22], [0.46, 12.87, 41.16], [2.57, 12.87, 41.14], [2.57, 12.87, 39.08], [2.57, 10.71, 39.08], [0.46, 12.87, 37.01], [2.57, 12.87, 37.01], [2.57, 12.87, 34.93], [2.57, 15.04, 34.93], [0.47, 12.87, 32.85], [2.58, 12.87, 32.85], [2.6, 12.89, 30.74], [0.49, 12.88, 30.75], [0.53, 12.96, 28.61], [2.65, 12.89, 28.69], [2.57, 2.06, 45.3], [0.46, 2.06, 45.32], [0.46, 2.07, 43.23], [2.57, 2.06, 43.22], [2.57, 2.06, 41.16], [0.46, 2.06, 41.14], [0.46, 2.07, 39.08], [0.46, 17.2, 39.08], [2.57, 2.07, 37.01], [0.46, 2.07, 37.01], [0.46, 2.07, 34.93], [0.46, 4.23, 34.93], [2.57, 2.07, 32.86], [0.46, 2.08, 32.86], [0.46, 2.07, 30.79], [2.56, 2.07, 30.78], [2.55, 2.03, 28.6], [0.44, 2.02, 28.69], [0.46, 17.2, 45.3], [2.57, 17.2, 45.32], [2.57, 17.2, 43.23], [0.46, 17.2, 43.22], [0.46, 17.2, 41.16], [2.57, 17.2, 41.14], [2.57, 17.2, 39.08], [2.57, 15.04, 39.08], [0.46, 17.2, 37.01], [2.57, 17.2, 37.01], [2.57, 17.2, 34.93], [2.57, 2.07, 34.93], [0.47, 17.2, 32.88], [2.57, 17.2, 32.87], [2.58, 17.2, 30.82], [0.48, 17.2, 30.85], [0.49, 17.2, 28.89], [2.6, 17.18, 28.73], [2.57, 6.39, 45.3], [0.46, 6.39, 45.32], [0.46, 6.39, 43.23], [2.57, 6.39, 43.22], [2.57, 6.39, 41.16], [0.46, 6.39, 41.14], [0.46, 6.39, 39.08], [0.46, 4.23, 39.08], [2.57, 6.39, 37.01], [0.46, 6.39, 37.01], [0.46, 6.39, 34.93], [0.46, 8.55, 34.93], [2.56, 6.39, 32.84], [0.45, 6.39, 32.84], [0.44, 6.39, 30.75], [2.54, 6.39, 30.74], [2.52, 6.43, 28.64], [0.4, 6.35, 28.55], [0.46, 4.22, 45.3], [2.57, 4.22, 45.32], [2.57, 4.23, 43.23], [0.46, 4.23, 43.22], [0.46, 4.23, 41.16], [2.57, 4.23, 41.14], [2.57, 4.23, 39.08], [2.57, 2.07, 39.08], [0.46, 4.23, 37.01], [2.57, 4.23, 37.01], [2.57, 4.23, 34.93], [2.57, 6.39, 34.93], [0.46, 4.23, 32.86], [2.56, 4.24, 32.85], [2.56, 4.22, 30.76], [0.45, 4.23, 30.78], [0.45, 4.16, 28.78], [2.56, 4.22, 28.68], [0.46, 8.55, 45.3], [2.57, 8.55, 45.32], [2.57, 8.55, 43.23], [0.46, 8.55, 43.22], [0.46, 8.55, 41.16], [2.57, 8.55, 41.14], [2.57, 8.55, 39.08], [2.57, 6.39, 39.08], [0.46, 8.55, 37.01], [2.57, 8.55, 37.01], [2.57, 8.55, 34.93], [2.57, 10.71, 34.93], [0.46, 8.56, 32.85], [2.56, 8.55, 32.85], [2.56, 8.56, 30.77], [0.45, 8.55, 30.76], [0.44, 8.58, 28.72], [2.55, 8.58, 28.73]], "largest_force_eV_per_A": 0.031}, "run_times": ["structure search with the learned potential PET-MAD and D3 (252 atoms): 405 s on 16 vCPUs (Intel Xeon).", "r²SCAN+rVV10 potentials and edges of a bulk crystal in our DFT code, 2 runs (2 to 12 atoms): 6 s each on 16 vCPUs (AMD EPYC, Intel Xeon).", "HSE06 band edges of a bulk crystal in our DFT code, 2 runs (2 to 12 atoms): 4 to 31 s each on 16 vCPUs (AMD EPYC, Intel Xeon).", "r²SCAN+rVV10 relaxation of a slab in our DFT code, 3 runs (108 to 252 atoms): 64 to 1,474 s each on 16 vCPUs (AMD EPYC).", "r²SCAN+rVV10 single point of a slab in our DFT code, 3 runs (108 to 252 atoms): 87 to 391 s each on 16 vCPUs (AMD EPYC, Intel Xeon)."]}